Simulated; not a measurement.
{"formula": "Ni2HfGe", "space_group": "P6_3/mmc", "property": "orbital make-up of the electronic states", "method": {"name": "r²SCAN, with Löwdin's projections of the states", "program": "our DFT code", "known_error": "In our tests on 61 crystals, our DFT code and VASP agreed within 0.05 eV on a centre and 1 point on a share nine times in ten, but another choice of orbitals often changes a share by 10 to 60% of itself, and typically moves a centre by 0.1 eV, or by 0.3 for an early metal's d and 0.7 for a metal's p."}, "notes": ["Our DFT code projects the states on free atoms' orbitals, made orthogonal by Löwdin's method, and our own script averages over energy, so counts and shares are approximate.", "A shell's centre is the mean energy of the middle 80% of its filled states, over all its element's atoms, and its marks are the means around their 10% and 90% points. Its count includes its share of the bonds, so a formally empty shell has one too.", "Energies are from the Fermi level, and states are counted down to −12 eV, or −17 for Hf 5d, Ge 4s and Ge 4p. A shell may have gaps between its marks, so its centre is a mean and needn't be a level. Weight in a distant band can pull a mark far out, and the centre too.", "Densities of states are of both spins, and are converged to about 5%, except beside narrow peaks and in dips. Those at the Fermi level are averaged over about 0.1 eV, so beside a steep edge they take in its tail.", "The rest of the states lies in shells that aren't named, such as most elements' outer s, or in no orbital, as between the atoms. Most metals' empty p shells aren't projected on, so their neighbours' counts and shares take in part of that weight.", "These states are calculated without spin–orbit coupling, which would split Hf 5d."], "values": {"filled_shells": {"Ni 3d": {"electrons_per_atom": 8.8, "centre_eV": -2.51, "lower_mark_eV": -4.1, "upper_mark_eV": -1.3}, "Hf 5d": {"electrons_per_atom": 3.1, "centre_eV": -2.99, "lower_mark_eV": -7.0, "upper_mark_eV": -0.7}, "Ge 4s": {"electrons_per_atom": 1.4, "centre_eV": -9.96, "lower_mark_eV": -11.2, "upper_mark_eV": -5.1}, "Ge 4p": {"electrons_per_atom": 3.2, "centre_eV": -4.15, "lower_mark_eV": -6.5, "upper_mark_eV": -1.0}}, "states_at_the_fermi_level_per_eV_per_atom": 0.73, "mean_states_per_eV_per_atom_in_ranges_from_the_fermi_level": {"−1.5 to 0 eV": 0.68, "−0.3 to 0 eV": 0.4, "0 to 0.3 eV": 0.79, "0 to 1.5 eV": 0.34}, "shares_at_the_fermi_level_percent": {"Ni 3d": 52, "Hf 5d": 28, "Ge 4p": 16, "the rest": 4}, "states_at_the_fermi_level_per_eV_per_atom_of_its_element": {"Ni 3d": 0.77, "Hf 5d": 0.81, "Ge 4s": 0.014, "Ge 4p": 0.46}}, "structure": {"cell": {"a": 4.013, "c": 8.029}, "sites": [["Ni", "4f", "1/3", "2/3", 0.5858], ["Hf", "2c", "1/3", "2/3", 0.25], ["Ge", "2a", 0, 0, 0]], "relaxed_in": "r²SCAN", "starting_structure": "a guess, made by putting other elements into a known structure and scaling its cell"}, "ground_state": {"method": "r²SCAN", "program": "our DFT code", "energy_above_hull_meV_per_atom": 26, "magnetic_order": "none"}, "notes_on_the_results": {"notes": ["Within 1.5 eV of the Fermi level the density of states, per eV and atom and averaged over about 0.1 eV, is highest (1.71) at −1.45 eV. Within 1.5 eV of the Fermi level it is lowest (0.11) at +1.15 eV."]}, "run_times": {"this_property": ["Our DFT code, r²SCAN single point with density of states, 2 runs (8 atoms, 2,888-point k-mesh for the density of states, spin-polarised): 65 s (500 k-points) and 2.0 min (1,575 k-points) on 16 vCPUs (Intel Xeon)."]}}